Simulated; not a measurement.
{"series": "added HF, on hydroxylated anatase TiO₂(001), with 4.7 terminal OH per nm²", "what_changes": "the coverage", "about": "These values are gathered from the members' own records, and the series may have further members that aren't given here. A pair of members is compared in the methods that have both. The methods disagree on it if two put it in opposite orders, each by more than any stated margin, and it's otherwise too close to tell if one is within that margin. Signs are counted likewise. A percentage is null where the mean size is within the margin. Agreement between methods doesn't show that they're right.", "quantities": [{"quantity": "the mean energy of HF(g) → HF(surface, split or whole), in eV", "methods_and_checks": ["r²SCAN+rVV10, on the lowest structures that a search on learned potentials and DFT's relaxations found. A mean or a change counts from the starting surface. RPBE, rev-vdW-DF2 and HSE06 are single points on the r²SCAN+rVV10 structures and lattice, and of those only rev-vdW-DF2 has dispersion. The cell keeps the untreated lattice, so a modified layer can be strained. Energies have no zero-point, thermal or spin–orbit terms, and none is a barrier. These values haven't been checked against measurements."], "members": [{"member": "0.8 per nm², or 1/9 for each (1×1) cell of the unreconstructed face", "note": "Back bonds broken in the cell: 1. Added atoms that lie beneath a neighbour, other than H on N, O or a halogen: 0. Still whole: 0 of the 1 HF. Formed, and still on the surface: 1 H₂O (1 bonded to an atom of the surface).", "r²SCAN+rVV10": -1.3, "RPBE": -0.8, "rev-vdW-DF2": -1.13, "HSE06": -1.07}, {"member": "1.6 per nm², or 2/9 for each (1×1) cell of the unreconstructed face", "note": "Back bonds broken in the cell: 1. Added atoms that lie beneath a neighbour, other than H on N, O or a halogen: 0. Still whole: 0 of the 2 HF. A structure with no broken back bond, and no added atom beneath a neighbour, is within 0.01 eV for each added atom, which is too near to rank. Formed, and still on the surface: 1 H₂O (1 bonded to an atom of the surface).", "r²SCAN+rVV10": -1.3, "RPBE": -0.6, "rev-vdW-DF2": -1.07, "HSE06": -0.95}, {"member": "3.1 per nm², or 4/9 for each (1×1) cell of the unreconstructed face", "note": "The added atoms lie on the surface, and break none of its back bonds. Still whole: 0 of the 4 HF. Formed, and still on the surface: 4 H₂O (2 bonded to an atom of the surface).", "r²SCAN+rVV10": -1.3, "RPBE": -0.78, "rev-vdW-DF2": -1.14, "HSE06": -1.03}, {"member": "4.7 per nm², or 2/3 for each (1×1) cell of the unreconstructed face", "note": "Back bonds broken in the cell: 2. Added atoms that lie beneath a neighbour, other than H on N, O or a halogen: 0. Still whole: 0 of the 6 HF. Formed, and still on the surface: 5 H₂O (3 bonded to an atom of the surface).", "r²SCAN+rVV10": -1.32, "RPBE": -0.74, "rev-vdW-DF2": -1.14, "HSE06": -1.04}, {"member": "6.2 per nm², or 8/9 for each (1×1) cell of the unreconstructed face", "note": "Back bonds broken in the cell: 3. Added atoms that lie beneath a neighbour, other than H on N, O or a halogen: 0. Still whole: 0 of the 8 HF. Formed, and still on the surface: 6 H₂O (4 bonded to an atom of the surface).", "r²SCAN+rVV10": -1.32, "RPBE": -0.66, "rev-vdW-DF2": -1.11, "HSE06": -1.0}], "agreement": {"margin": 0.03, "all methods": {"on_each_member's_sign": {"agree": 5, "disagree": 0}, "on_each_pair's_order": {"agree": 0, "disagree": 0, "too_close_to_tell": 10}}, "RPBE against r²SCAN+rVV10": {"on_each_member's_sign": {"agree": 5, "disagree": 0}, "on_each_pair's_order": {"agree": 0, "disagree": 0, "too_close_to_tell": 10}, "mean_difference": 0.592, "mean_absolute_difference_as_percent_of_the_mean_size": 45.3, "mean_absolute_difference_in_changes_between_members_as_percent_of_their_mean_size": null}, "rev-vdW-DF2 against r²SCAN+rVV10": {"on_each_member's_sign": {"agree": 5, "disagree": 0}, "on_each_pair's_order": {"agree": 0, "disagree": 0, "too_close_to_tell": 10}, "mean_difference": 0.19, "mean_absolute_difference_as_percent_of_the_mean_size": 14.5, "mean_absolute_difference_in_changes_between_members_as_percent_of_their_mean_size": null}, "HSE06 against r²SCAN+rVV10": {"on_each_member's_sign": {"agree": 5, "disagree": 0}, "on_each_pair's_order": {"agree": 0, "disagree": 0, "too_close_to_tell": 10}, "mean_difference": 0.29, "mean_absolute_difference_as_percent_of_the_mean_size": 22.2, "mean_absolute_difference_in_changes_between_members_as_percent_of_their_mean_size": null}}}, {"quantity": "the rise of the vacuum level over the slab's inside, in eV", "methods_and_checks": [{"for": ["0.8 per nm², or 1/9 for each (1×1) cell of the unreconstructed face", "1.6 per nm², or 2/9 for each (1×1) cell of the unreconstructed face", "4.7 per nm², or 2/3 for each (1×1) cell of the unreconstructed face", "6.2 per nm², or 8/9 for each (1×1) cell of the unreconstructed face"], "about": "r²SCAN+rVV10, on the lowest structures that a search on learned potentials and DFT's relaxations found. A mean or a change counts from the starting surface. RPBE, rev-vdW-DF2 and HSE06 are single points on the r²SCAN+rVV10 structures and lattice, and of those only rev-vdW-DF2 has dispersion. The cell keeps the untreated lattice, so a modified layer can be strained. Energies have no zero-point, thermal or spin–orbit terms, and none is a barrier. These values haven't been checked against measurements. A rebuilt layer's shift of levels depends on the structure that its search ended in, which all the methods share. In 76 such layers a second search moved it by a mean 22% (0.24 eV) in r²SCAN+rVV10, and by up to 2 eV, with a change of sign. It moved 78 plain overlayers' shifts by a mean 4%, and seven of those by 0.05 to 0.5 eV."}, {"for": ["3.1 per nm², or 4/9 for each (1×1) cell of the unreconstructed face"], "about": "r²SCAN+rVV10, on the lowest structures that a search on learned potentials and DFT's relaxations found. A mean or a change counts from the starting surface. RPBE, rev-vdW-DF2 and HSE06 are single points on the r²SCAN+rVV10 structures and lattice, and of those only rev-vdW-DF2 has dispersion. The cell keeps the untreated lattice, so a modified layer can be strained. Energies have no zero-point, thermal or spin–orbit terms, and none is a barrier. These values haven't been checked against measurements."}], "members": [{"member": "0.8 per nm², or 1/9 for each (1×1) cell of the unreconstructed face", "r²SCAN+rVV10": -0.17, "RPBE": -0.16, "rev-vdW-DF2": -0.16, "HSE06": -0.17}, {"member": "1.6 per nm², or 2/9 for each (1×1) cell of the unreconstructed face", "r²SCAN+rVV10": -0.35, "RPBE": -0.32, "rev-vdW-DF2": -0.33, "HSE06": -0.36}, {"member": "3.1 per nm², or 4/9 for each (1×1) cell of the unreconstructed face", "r²SCAN+rVV10": -0.13, "RPBE": -0.12, "rev-vdW-DF2": -0.11, "HSE06": -0.14}, {"member": "4.7 per nm², or 2/3 for each (1×1) cell of the unreconstructed face", "r²SCAN+rVV10": -0.79, "RPBE": -0.74, "rev-vdW-DF2": -0.75, "HSE06": -0.82}, {"member": "6.2 per nm², or 8/9 for each (1×1) cell of the unreconstructed face", "r²SCAN+rVV10": -0.49, "RPBE": -0.43, "rev-vdW-DF2": -0.43, "HSE06": -0.52}], "agreement": {"margin": 0.03, "all methods": {"on_each_member's_sign": {"agree": 5, "disagree": 0}, "on_each_pair's_order": {"agree": 9, "disagree": 0, "too_close_to_tell": 1}}, "RPBE against r²SCAN+rVV10": {"on_each_member's_sign": {"agree": 5, "disagree": 0}, "on_each_pair's_order": {"agree": 10, "disagree": 0}, "mean_difference": 0.032, "mean_absolute_difference_as_percent_of_the_mean_size": 8.3, "mean_absolute_difference_in_changes_between_members_as_percent_of_their_mean_size": 8.5}, "rev-vdW-DF2 against r²SCAN+rVV10": {"on_each_member's_sign": {"agree": 5, "disagree": 0}, "on_each_pair's_order": {"agree": 10, "disagree": 0}, "mean_difference": 0.03, "mean_absolute_difference_as_percent_of_the_mean_size": 7.8, "mean_absolute_difference_in_changes_between_members_as_percent_of_their_mean_size": 7.3}, "HSE06 against r²SCAN+rVV10": {"on_each_member's_sign": {"agree": 5, "disagree": 0}, "on_each_pair's_order": {"agree": 9, "disagree": 0, "too_close_to_tell": 1}, "mean_difference": -0.016, "mean_absolute_difference_as_percent_of_the_mean_size": 4.1, "mean_absolute_difference_in_changes_between_members_as_percent_of_their_mean_size": 4.9}}}, {"quantity": "the energy to take off H₂O(g), in eV", "methods_and_checks": ["r²SCAN+rVV10. Each value is one local removal from the lowest structure that a search found, with ligands from within 5 Å. What stays behind was only relaxed, so a value is an upper bound, and can jump by several eV between members with the atom that was within reach and how well its hole heals. All the methods share those structures, so their agreement doesn't make such a jump a trend in etching. None has been checked against a measurement. RPBE, rev-vdW-DF2 and HSE06 are single points on the r²SCAN+rVV10 structures and lattice, and of those only rev-vdW-DF2 has dispersion. The cell keeps the untreated lattice, so a modified layer can be strained. Energies have no zero-point, thermal or spin–orbit terms, and none is a barrier."], "members": [{"member": "0.8 per nm², or 1/9 for each (1×1) cell of the unreconstructed face", "note": "Bonds cut: 1 Ti–O. It had 2 of its 2 ligands already.", "r²SCAN+rVV10": 0.89, "RPBE": 0.22, "rev-vdW-DF2": 0.73, "HSE06": 0.61}, {"member": "1.6 per nm², or 2/9 for each (1×1) cell of the unreconstructed face", "note": "Bonds cut: 1 Ti–O. It had 2 of its 2 ligands already.", "r²SCAN+rVV10": 1.11, "RPBE": 0.4, "rev-vdW-DF2": 0.94, "HSE06": 0.85}, {"member": "3.1 per nm², or 4/9 for each (1×1) cell of the unreconstructed face", "note": "Bonds cut: none. It had 2 of its 2 ligands already.", "r²SCAN+rVV10": 0.9, "RPBE": 0.32, "rev-vdW-DF2": 0.78, "HSE06": 0.65}, {"member": "4.7 per nm², or 2/3 for each (1×1) cell of the unreconstructed face", "note": "Bonds cut: none. It had 2 of its 2 ligands already.", "r²SCAN+rVV10": 0.89, "RPBE": 0.54, "rev-vdW-DF2": 0.84, "HSE06": 0.73}, {"member": "6.2 per nm², or 8/9 for each (1×1) cell of the unreconstructed face", "note": "Bonds cut: none. It had 2 of its 2 ligands already.", "r²SCAN+rVV10": 0.95, "RPBE": 0.4, "rev-vdW-DF2": 0.85, "HSE06": 0.68}], "agreement": {"margin": 0.03, "all methods": {"on_each_member's_sign": {"agree": 5, "disagree": 0}, "on_each_pair's_order": {"agree": 3, "disagree": 2, "too_close_to_tell": 5}}, "RPBE against r²SCAN+rVV10": {"on_each_member's_sign": {"agree": 5, "disagree": 0}, "on_each_pair's_order": {"agree": 4, "disagree": 2, "too_close_to_tell": 4}, "mean_difference": -0.572, "mean_absolute_difference_as_percent_of_the_mean_size": 60.3, "mean_absolute_difference_in_changes_between_members_as_percent_of_their_mean_size": 168.0}, "rev-vdW-DF2 against r²SCAN+rVV10": {"on_each_member's_sign": {"agree": 5, "disagree": 0}, "on_each_pair's_order": {"agree": 6, "disagree": 0, "too_close_to_tell": 4}, "mean_difference": -0.12, "mean_absolute_difference_as_percent_of_the_mean_size": 12.7, "mean_absolute_difference_in_changes_between_members_as_percent_of_their_mean_size": 60.0}, "HSE06 against r²SCAN+rVV10": {"on_each_member's_sign": {"agree": 5, "disagree": 0}, "on_each_pair's_order": {"agree": 5, "disagree": 1, "too_close_to_tell": 4}, "mean_difference": -0.244, "mean_absolute_difference_as_percent_of_the_mean_size": 25.7, "mean_absolute_difference_in_changes_between_members_as_percent_of_their_mean_size": 52.0}}}, {"quantity": "the energy to take off TiF₄(g), in eV", "methods_and_checks": ["r²SCAN+rVV10. Each value is one local removal from the lowest structure that a search found, with ligands from within 5 Å. What stays behind was only relaxed, so a value is an upper bound, and can jump by several eV between members with the atom that was within reach and how well its hole heals. All the methods share those structures, so their agreement doesn't make such a jump a trend in etching. None has been checked against a measurement. RPBE, rev-vdW-DF2 and HSE06 are single points on the r²SCAN+rVV10 structures and lattice, and of those only rev-vdW-DF2 has dispersion. The cell keeps the untreated lattice, so a modified layer can be strained. Energies have no zero-point, thermal or spin–orbit terms, and none is a barrier."], "members": [{"member": "4.7 per nm², or 2/3 for each (1×1) cell of the unreconstructed face", "note": "Bonds cut: 3 Ti–O and 3 Ti–F. It had 3 of its 4 ligands, and took 1 from other atoms. With the rest in its lowest known form it would be 4.02 eV in r²SCAN+rVV10.", "r²SCAN+rVV10": 4.2, "RPBE": 1.8, "rev-vdW-DF2": 3.43, "HSE06": 3.29}, {"member": "6.2 per nm², or 8/9 for each (1×1) cell of the unreconstructed face", "note": "Bonds cut: 4 Ti–O and 4 Ti–F. It had 2 of its 4 ligands, and took 2 from other atoms.", "r²SCAN+rVV10": 3.9, "RPBE": 1.11, "rev-vdW-DF2": 3.05, "HSE06": 2.73}], "agreement": {"margin": 0.03, "all methods": {"on_each_member's_sign": {"agree": 2, "disagree": 0}, "on_each_pair's_order": {"agree": 1, "disagree": 0}}, "RPBE against r²SCAN+rVV10": {"on_each_member's_sign": {"agree": 2, "disagree": 0}, "on_each_pair's_order": {"agree": 1, "disagree": 0}, "mean_difference": -2.6, "mean_absolute_difference_as_percent_of_the_mean_size": 64.1, "mean_absolute_difference_in_changes_between_members_as_percent_of_their_mean_size": 130.0}, "rev-vdW-DF2 against r²SCAN+rVV10": {"on_each_member's_sign": {"agree": 2, "disagree": 0}, "on_each_pair's_order": {"agree": 1, "disagree": 0}, "mean_difference": -0.81, "mean_absolute_difference_as_percent_of_the_mean_size": 20.0, "mean_absolute_difference_in_changes_between_members_as_percent_of_their_mean_size": 26.7}, "HSE06 against r²SCAN+rVV10": {"on_each_member's_sign": {"agree": 2, "disagree": 0}, "on_each_pair's_order": {"agree": 1, "disagree": 0}, "mean_difference": -1.04, "mean_absolute_difference_as_percent_of_the_mean_size": 25.7, "mean_absolute_difference_in_changes_between_members_as_percent_of_their_mean_size": 86.7}}}]}